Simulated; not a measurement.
{"material": "Pm-3m MgAg(110) on P4mm BaTiO₃(110)", "family": "metals on semiconductors and insulators", "design": {"substrate": "BaTiO3", "film": "MgAg", "fit": 1}, "method": "One abrupt interface between two stoichiometric slabs in vacuum, at 0 K, with the film strained to the substrate. Indices are on the axes of each space group's standard setting. Each crystal was relaxed beforehand in r²SCAN+rVV10 in VASP. The learned potential PET-MAD ranked its faces and endings, and with D3 chose the arrangement, and but for magnetic metals and some other magnets set the film's thinning and inner displacements and each slab's far face, which DFT holds as they are. r²SCAN+rVV10 in our DFT code (PAW, 480 eV, dipole correction) relaxed up to 6 Å on each side of the interface, and the same atoms of each slab alone, for up to three pairs of endings. The values are those of the pair with the highest work of separation less the cost of its two cuts, which is the potential's less what the bare slabs gain in DFT. Band edges are those of the unstrained bulk crystals in HSE06, plus any spin–orbit shift from r²SCAN in VASP, lined up by the atoms' potentials in each slab's middle, and followed to the interface along any field there.", "check_against_measurements": {"summary": "The barriers were compared with published measurements on 249 pairs, whatever face was measured and with a pair's two barriers related by its measured gap, and were 0.45 eV off for electrons and 0.53 for holes (root mean square), with the largest misses on wide gaps. Their differences between two substrates under one metal beat predicting none, though for electrons only narrowly without the gaps of over 5 eV, but those between two metals on one substrate didn't: they were 0.44 eV off against 0.38, though 70% of those measured at 0.2 eV or more had the right sign. The works were compared with those of 62 pairs, mostly from liquid drops on ceramics or glass and then raised by 28% (the median by which the solid metals' calculated surface energies exceed their liquids' measured surface tensions), and were 0.76 J/m² too high on average, most of all on nitrides, SiC and diamond, and their differences were worse than predicting none (1.04 against 0.54 J/m²). The dipole is unchecked. Where two metals' barriers were calculated to differ by 0.65 eV or more, the measured difference was typically a third of that, so a ranking of metals is the calculation's, and may not hold in real contacts. The 25 electron barriers that were calculated at 0.6 eV or less, with 1.5 eV or more for holes, were 0.5 eV too low on average. About a fifth of the library was added after this comparison: most of its magnets, ordered alloys and semimetals, every crystal of over 24 atoms, and those with Pr, Nd or a noble gas. Eleven electron barriers with those metals, seven of them Cr's, were then 0.77 eV off, or 0.43 without Cr on BN, which was 2.2 eV too low. Three more were stopped unfinished.", "properties": {"electron barrier": {"bar": "missed, with an error in a change of substrate of 0.63 eV, against a bar of 0.40 and 1.31 for predicting no change", "least_change_taken_as_resolved": "0.65 eV"}, "hole barrier": {"bar": "missed, with an error in a change of substrate of 0.80 eV, against a bar of 0.40 and 1.71 for predicting no change", "least_change_taken_as_resolved": "0.8 eV"}}, "failed": {"a barrier's change between two metals on one substrate": "an error of 0.44 eV, against a bar of 0.40 and 0.38 for predicting no change", "work of separation": "an error in a change of 1.04 J/m², against a bar of 0.45 and 0.54 for predicting no change"}}, "known_limit": "Against measurements of liquid metals on crystals with a gap, this method's works of separation did worse than predicting no change. They are those of ideal, clean faces, and can be many times the measured ones, above all on diamond, SiC and nitrides.", "warnings": ["Nothing tests how far the two crystals would react in time, or whether this interface could be grown. Other faces, endings or oxygen contents can give very different values."], "caution": "Some of these results are doubtful; see the notes after them.", "substrate": {"formula": "BaTiO3", "space_group": "P4mm", "lattice_lengths_A": [3.976, 3.976, 4.038], "face": "(110)", "cells_in_the_ending": 1, "outer_planes_before_relaxing": "O, BaTiO at 1.4 Å, O₂ at 2.8 Å (the cut goes through a plane of O₂, and leaves it partly filled, with O)", "on_the_relaxed_bare_face": "each element's outermost atom lies at a depth of 0.0 Å for O, 1.0 Å for Ba and 1.2 Å for Ti", "hse06_gap_eV": 3.28, "r2scan_rvv10_gap_without_spin_orbit_coupling_eV": 2.21, "spin_orbit_coupling_included": true, "bare_ionisation_energy_eV": 6.91, "bare_electron_affinity_eV": 3.62}, "film": {"formula": "MgAg", "space_group": "Pm-3m", "lattice_lengths_A": [3.286, 3.286, 3.286], "face": "(110)", "cells_in_the_ending": 1, "outer_planes_before_relaxing": "MgAg, MgAg at 2.3 Å", "on_the_relaxed_bare_face": "each element's outermost atom lies at a depth of 0.0 Å for Mg and 0.3 Å for Ag", "note": "The lattice lengths are the unstrained crystal's, and the bare levels the strained film's.", "bare_work_function_eV": 4.17}, "fit": "3 cells of MgAg(110) on 2 of BaTiO₃(110), with [1-11] along [1-10], in 45.4 Å² and 100 atoms; the film is strained by +0.3% and −1.2% in the plane and +0.3% along its normal", "values": {"electron_barrier_eV": 0.04, "hole_barrier_eV": 3.25, "work_of_separation_J_per_m2": 1.48, "shortest_distance_across_A": 1.96, "interface_dipole_eV": 0.51}, "standard_errors": {"electron_barrier_eV": 0.2, "hole_barrier_eV": 0.2, "interface_dipole_eV": 0.2}, "definitions": {"electron_barrier_eV": "The substrate's conduction edge less the Fermi level.", "hole_barrier_eV": "The Fermi level less the substrate's valence edge.", "work_of_separation_J_per_m2": "The energy to part the interface into two relaxed slabs, with the film still strained.", "shortest_distance_across_A": "The shortest distance between an atom of the substrate and one of the film.", "interface_dipole_eV": "How far joining raises the film's levels against the substrate's, from where a common vacuum level puts them.", "standard_errors": "Rough allowances for tied endings, a field in a slab, charge in r²SCAN's bands or a semimetal's gap on the k-mesh. They aren't statistical, and leave out the method's own error."}, "search": ["the learned potential PET-MAD, with D3's dispersion, relaxed 32 placings, and has a work of separation of 1.76 J/m² for this one", "BaTiO₃ ends, before relaxing and in one cell of its face, in O, BaTiO at 1.4 Å, O₂ at 2.8 Å (the cut goes through a plane of O₂, and leaves it partly filled, with O)", "MgAg ends, before relaxing and in one cell of its face, in MgAg, MgAg at 2.3 Å"], "other_endings": [], "bonding": "shortest distance across 1.96 Å (Mg–O, the film's atom first); contacts within 1.17 times their covalent radii and 0.7 Å of both atoms' shortest: Mg–O 11.0 per nm² at 1.96–2.07 Å, Ag–Ba 4.4 per nm² at 3.46–3.54 Å, Ag–Ti 2.2 per nm² at 3.47 Å", "structure": {"cell_A": [[0.0, 5.623, 0.0], [-8.076, 0.0, 0.0], [0.0, 0.0, 44.8]], "symbols": "O Ba Ti O O O Ba Ti O O O Ba Ti O O O Ba Ti O O O Ba Ti O O O Ba Ti O O O Ba Ti O O O Ba Ti O O O Ba Ti O O O Ba Ti O O O Ba Ti O O O Ba Ti O O O Ba Ti O O O Ba Ti O O Mg Ag Mg Ag Mg Ag Mg Ag Mg Ag Mg Ag Mg Ag Mg Ag Mg Ag Mg Ag Mg Ag Mg Ag Mg Ag Mg Ag Mg Ag", "substrate_atoms": 70, "positions_from_the_learned_potential_A": [[-2.06, 1.4, 7.13], [-4.04, 5.62, 8.16], [-1.98, 2.59, 8.4], [-0.07, 2.93, 8.32], [-2.08, 4.35, 9.64], [-2.05, 1.46, 9.8], [-4.02, 2.79, 11.15], [-1.93, 5.54, 11.11], [-0.09, 5.61, 11.11], [-2.06, 1.41, 12.54], [-2.06, 4.22, 12.54], [-4.03, 0.0, 13.94], [-1.95, 2.81, 13.94], [-0.08, 2.81, 13.94], [-2.06, 4.22, 15.35], [-2.06, 1.41, 15.35], [-4.03, 2.81, 16.75], [-1.95, 0.0, 16.75], [-0.08, 0.0, 16.75], [-2.06, 1.41, 18.16], [-2.06, 4.22, 18.16], [-4.03, 0.0, 19.57], [-1.95, 2.81, 19.57], [-0.08, 2.81, 19.57], [-2.05, 4.21, 21.05], [-2.04, 1.41, 21.03], [-4.04, 2.83, 22.34], [-2.01, 5.62, 22.35], [-0.04, 0.0, 22.45], [-2.04, 1.45, 23.83], [-2.07, 4.32, 23.95], [-4.03, 0.04, 25.26], [-2.08, 2.75, 25.09], [-0.04, 2.98, 25.23], [-1.81, 1.67, 26.64], [-6.1, 1.4, 7.13], [-0.0, 5.62, 8.16], [-6.02, 2.59, 8.4], [-4.11, 2.93, 8.32], [-6.12, 4.35, 9.64], [-6.09, 1.46, 9.8], [-8.06, 2.79, 11.15], [-5.97, 5.54, 11.11], [-4.13, 5.61, 11.11], [-6.1, 1.41, 12.54], [-6.1, 4.22, 12.54], [-8.06, 0.0, 13.94], [-5.99, 2.81, 13.94], [-4.12, 2.81, 13.94], [-6.1, 4.22, 15.35], [-6.1, 1.41, 15.35], [-8.06, 2.81, 16.75], [-5.99, 0.0, 16.75], [-4.12, 0.0, 16.75], [-6.1, 1.41, 18.16], [-6.1, 4.22, 18.16], [-8.06, 0.0, 19.57], [-5.99, 2.81, 19.57], [-4.12, 2.81, 19.57], [-6.08, 4.22, 21.05], [-6.09, 1.41, 21.03], [-0.01, 2.83, 22.37], [-6.04, 5.62, 22.34], [-4.08, 0.02, 22.44], [-6.09, 1.42, 23.87], [-6.05, 4.31, 23.94], [-0.02, 0.02, 25.23], [-6.01, 2.78, 25.06], [-4.06, 2.85, 25.22], [-6.24, 2.0, 26.76], [-5.15, 2.94, 37.67], [-5.15, 0.13, 37.44], [-3.8, 4.81, 35.22], [-6.5, 3.88, 35.3], [-5.15, 2.94, 32.95], [-5.15, 0.13, 32.95], [-3.76, 4.76, 30.7], [-6.39, 3.78, 30.67], [-5.19, 2.8, 28.2], [-5.09, 5.51, 28.5], [-7.84, 4.82, 37.67], [-7.84, 2.01, 37.44], [-6.5, 1.06, 35.22], [-1.11, 0.13, 35.3], [-7.84, 4.81, 32.95], [-7.84, 2.0, 32.95], [-6.57, 1.02, 30.6], [-1.2, 0.21, 30.79], [-0.04, 2.59, 27.25], [-7.9, 4.91, 28.62], [-2.46, 1.07, 37.67], [-2.45, 3.88, 37.44], [-1.11, 2.94, 35.22], [-3.81, 2.0, 35.3], [-2.46, 1.07, 32.95], [-2.46, 3.88, 32.95], [-1.06, 2.98, 30.55], [-3.83, 1.97, 30.49], [-2.38, 0.98, 28.37], [-2.53, 3.93, 28.3]], "relaxed_positions_A": [[-2.06, 1.4, 7.13], [-4.04, 5.62, 8.16], [-1.98, 2.59, 8.4], [-0.07, 2.93, 8.32], [-2.08, 4.35, 9.64], [-2.05, 1.46, 9.8], [-4.02, 2.79, 11.15], [-1.93, 5.54, 11.11], [-0.09, 5.61, 11.11], [-2.06, 1.41, 12.54], [-2.06, 4.22, 12.54], [-4.03, 0.0, 13.94], [-1.95, 2.81, 13.94], [-0.08, 2.81, 13.94], [-2.06, 4.22, 15.35], [-2.06, 1.41, 15.35], [-4.03, 2.81, 16.75], [-1.95, 0.0, 16.75], [-0.08, 0.0, 16.75], [-2.06, 1.41, 18.16], [-2.06, 4.22, 18.16], [-4.03, 0.0, 19.57], [-1.95, 2.81, 19.57], [-0.08, 2.81, 19.57], [-2.05, 4.21, 21.04], [-2.05, 1.4, 21.01], [-4.04, 2.83, 22.34], [-2.01, 5.62, 22.34], [-0.05, 0.0, 22.44], [-2.05, 1.47, 23.82], [-2.08, 4.33, 23.95], [-4.04, 0.04, 25.25], [-2.08, 2.77, 25.1], [-0.04, 2.99, 25.22], [-1.79, 1.65, 26.63], [-6.1, 1.4, 7.13], [-0.0, 5.62, 8.16], [-6.02, 2.59, 8.4], [-4.11, 2.93, 8.32], [-6.12, 4.35, 9.64], [-6.09, 1.46, 9.8], [-8.06, 2.79, 11.15], [-5.97, 5.54, 11.11], [-4.13, 5.61, 11.11], [-6.1, 1.41, 12.54], [-6.1, 4.22, 12.54], [-8.06, 0.0, 13.94], [-5.99, 2.81, 13.94], [-4.12, 2.81, 13.94], [-6.1, 4.22, 15.35], [-6.1, 1.41, 15.35], [-8.06, 2.81, 16.75], [-5.99, 0.0, 16.75], [-4.12, 0.0, 16.75], [-6.1, 1.41, 18.16], [-6.1, 4.22, 18.16], [-8.06, 0.0, 19.57], [-5.99, 2.81, 19.57], [-4.12, 2.81, 19.57], [-6.08, 4.21, 21.04], [-6.1, 1.41, 21.02], [-0.02, 2.83, 22.37], [-6.04, 5.62, 22.34], [-4.08, 0.02, 22.43], [-6.09, 1.44, 23.85], [-6.05, 4.33, 23.95], [-0.02, 0.03, 25.2], [-6.02, 2.78, 25.07], [-4.06, 2.84, 25.23], [-6.26, 1.98, 26.75], [-5.15, 2.94, 37.77], [-5.15, 0.13, 37.54], [-3.81, 4.8, 35.32], [-6.5, 3.87, 35.4], [-5.15, 2.93, 33.06], [-5.15, 0.12, 33.06], [-3.76, 4.77, 30.77], [-6.39, 3.81, 30.76], [-5.24, 2.8, 28.24], [-5.1, 5.5, 28.54], [-7.84, 4.81, 37.77], [-7.84, 2.0, 37.54], [-6.5, 1.06, 35.32], [-1.12, 0.12, 35.4], [-7.85, 4.81, 33.06], [-7.85, 1.99, 33.06], [-6.55, 1.04, 30.67], [-1.18, 0.22, 30.86], [-0.06, 2.59, 27.25], [-7.89, 4.89, 28.65], [-2.46, 1.06, 37.77], [-2.46, 3.87, 37.54], [-1.12, 2.93, 35.32], [-3.81, 2.0, 35.4], [-2.46, 1.06, 33.06], [-2.46, 3.87, 33.06], [-1.07, 2.98, 30.59], [-3.83, 1.97, 30.54], [-2.36, 0.96, 28.37], [-2.54, 3.92, 28.35]], "largest_force_eV_per_A": 0.018}, "notes_on_the_results": {"warnings": ["BaTiO₃'s bare levels, and so the dipole, are those of its partly filled plane, and may be far from a real surface's. So may the line-up, where the crystals hardly bond.", "The Fermi level has reached r²SCAN's own conduction band, whose carriers hold it back, so the barriers are less sure. The edges are read just behind the relaxed atoms.", "The joined cell has rearranged, moving an atom of Ag in MgAg by 2.7 Å, and another search could end elsewhere.", "The crystals have begun to react or mix, and the values include that. These atoms have lost at least half of their shortest bonds to their own crystal, and are bonded to the other: 1 Mg of MgAg (from Ag to O)."]}, "run_times": ["structure search with the learned potential PET-MAD and D3 (100 atoms): 256 s on 16 vCPUs (AMD EPYC).", "r²SCAN+rVV10 potentials and edges of a bulk crystal in our DFT code (5 atoms): 7 s on 16 vCPUs (Intel Xeon).", "HSE06 band edges of a bulk crystal in our DFT code (5 atoms): 14 s on 16 vCPUs (Intel Xeon).", "r²SCAN+rVV10 relaxation of a slab in our DFT code, 3 runs (30 to 100 atoms): 29 to 262 s each on 16 vCPUs (AMD EPYC, Intel Xeon).", "r²SCAN+rVV10 single point of a slab in our DFT code, 3 runs (30 to 100 atoms): 34 to 230 s each on 16 vCPUs (AMD EPYC)."]}